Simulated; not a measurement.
{"series": "Adsorption of compounds of B on bare CoSi₂(111), ending in a Si–Co–Si trilayer", "what_changes": "the ligands", "about": "These values are gathered from the members' own records, and the series may have further members that aren't given here. A pair of members is compared in the methods that have both. The methods disagree on it if two put it in opposite orders, each by more than any stated margin, and it's otherwise too close to tell if one is within that margin. Signs are counted likewise. A percentage is null where the mean size is within the margin. Agreement between methods doesn't show that they're right.", "quantities": [{"quantity": "adsorption energy, in eV", "methods_and_checks": ["Plane-wave PAW DFT, with one adsorbate in a periodic slab's cell. A learned potential proposed the poses, r²SCAN+rVV10 relaxed the best, and the other functionals took its lowest structure, which they relaxed again on metals and left as it was elsewhere, so another form may be lower in them. Each value is for the lowest structure found in which the adsorbate stays whole, counted from the clean slab and the free adsorbate, and is negative for binding. A member that reacted in every start, or in effect in its lowest structure, is missing. Reactions weren't searched for and no barrier was calculated, so a member with no remark on a lower product may be only metastable too. Members can also differ in their cell, as each one's coverage shows, and unlike surfaces in their slab's thickness and in how fully they're ended."], "members": [{"member": "BH3", "note": "0.9 per nm²; H bonded to the surface's Co at 1.58 Å; counted from the monomer, though its vapour can be largely dimers; its class is unchecked against measurements", "r²SCAN+rVV10": -1.67, "rev-vdW-DF2": -1.49, "vdW-DF2": -0.76, "RPBE": -1.1}, {"member": "BF3", "note": "0.9 per nm²; no bond to the surface; the search also met a lower product of a reaction, at -0.50 eV in r²SCAN+rVV10; its class is unchecked against measurements", "r²SCAN+rVV10": -0.25, "rev-vdW-DF2": -0.2, "vdW-DF2": -0.21}, {"member": "BCl3", "note": "0.9 per nm²; B bonded to the surface's Co at 2.01 Å; the search also met a lower product of a reaction, at -1.33 eV in r²SCAN+rVV10; its class is unchecked against measurements", "r²SCAN+rVV10": -0.66, "rev-vdW-DF2": -0.43}, {"member": "BMe3", "note": "0.9 per nm²; no bond to the surface; its class is unchecked against measurements", "r²SCAN+rVV10": -0.39, "rev-vdW-DF2": -0.37, "vdW-DF2": -0.36}], "agreement": {"margin": 0.05, "all methods": {"on_each_member's_sign": {"agree": 4, "disagree": 0}, "on_each_pair's_order": {"agree": 6, "disagree": 0}}, "rev-vdW-DF2 against r²SCAN+rVV10": {"on_each_member's_sign": {"agree": 4, "disagree": 0}, "on_each_pair's_order": {"agree": 6, "disagree": 0}, "mean_difference": 0.12, "mean_absolute_difference_as_percent_of_the_mean_size": 16.2, "mean_absolute_difference_in_changes_between_members_as_percent_of_their_mean_size": 16.8}, "vdW-DF2 against r²SCAN+rVV10": {"on_each_member's_sign": {"agree": 3, "disagree": 0}, "on_each_pair's_order": {"agree": 3, "disagree": 0}, "mean_difference": 0.327, "mean_absolute_difference_as_percent_of_the_mean_size": 42.4, "mean_absolute_difference_in_changes_between_members_as_percent_of_their_mean_size": 62.0}}}]}